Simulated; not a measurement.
{"property": "structure and energy of a dislocation's core", "host": "SiC", "host_structure": "4H", "dislocation": "Frank partial of vacancy type", "burgers_vector": "1/4[0001], 2.52 Å long", "line": "⟨11-20⟩", "fault_plane": "(0001)", "form": "Si core: a bonding that a classical potential proposed, split or spread over 6 Å; C core: a bonding that a classical potential proposed", "series": "The Frank partial of vacancy type by host and by form, and the dislocations of 4H-SiC.", "cell": "A periodic cell of 360 atoms, 6.2 Å long along the line, has two straight dislocations of opposite sign, joined by a ribbon of Frank stacking fault. Each lies 16 Å from the nearest other, and the cell was strained to cancel its mean stress, except along the line. The two cores are chemically unlike.", "method": "Plane-wave PAW DFT, at 0 K, with no vibrations or spin–orbit coupling. Every run has a cutoff of 330 eV (the middle of its fade, and below the program's default for many elements) and Gaussian smearing of 0.01 eV. r²SCAN relaxed the structures, at its own lattice. The values in HSE06 and a dielectric-dependent r²SCAN hybrid (15.1% exact exchange, which is 1/ε∞ in r²SCAN) are single points on those. Each supercell's energy follows the DFT code's search for lower electronic states, magnetic ones included. Forces are under 0.005 eV/Å on a 1×1×2 k-mesh that is shifted by a quarter step. The final energies and bands are on Γ-centred meshes, of 1×1×6 in r²SCAN, and 1×1×4 in HSE06 and the dielectric-dependent r²SCAN hybrid.", "search": "Classical potentials, fitted to other crystals of this sort or to this one, relaxed 1410 starts from elasticity, some after heating. DFT relaxed 4 of their low or well-known forms. The learned potential PET-MAD then relaxed 320 random leaps from the lowest, and DFT relaxed 2 of its other forms. Only neutral, stoichiometric cells of this period were tried.", "definition": "Energies are for each Å of one dislocation, as the mean of the two. The excess is over the same atoms in the perfect crystal, and depends on this cell. The core's energy is that less the array's anisotropic elastic energy and the fault's, such that a lone dipole of width d along x has 2 E_core + 2 K ln(d/b) + γd. So it depends on the choice of b as the core's radius. The excess volume is the cell's over the crystal's for the same atoms, at the crystal's length along the line. Forms are compared by the core's energy, with r²SCAN's elastic and fault energies in every method.", "known_errors": "This kind of calculation missed its check against measurements. Only 4 of 11 HSE06 level depths were within a factor of 1.5 (median error 61%), and those of partials in CdTe, ZnSe and GaN, which charge each other in these cells, were 680–850% too deep. r²SCAN matched 9 of 11 imaged forms, no better than guessing, missing AlN's edge and GaN's mixed core. Two spacings in CdTe were 1% and 11% too wide. Energies and bond lengths are unchecked. For the lowest forms of 12 partials and Lomer dislocations, a cell with 1.8 times the atoms changed the core's energy by 0.005 eV/Å (2%) on average, and the array's HSE06 gap by 0.05 eV (5%). Split and metallic cores can change several times as much. In 19 random cases, twice as many leaps from another seed found a lower form twice, by up to 0.015 eV/Å (4%), and once missed the first search's, by 0.07 eV/Å (12%). In 58 tests of r²SCAN, PBEsol and RPBE on small cells, these settings gave forces within 0.5% of those at 600 eV with the default cores.", "doubts": ["Some of these results are doubtful; see the notes after them."], "excess_energy_eV_per_ang": {"r²SCAN": 2.482, "HSE06": 2.451, "dielectric-dependent r²SCAN hybrid": 2.548}, "agreement": "They span 0.097 eV/Å, or 4% of their mean size.", "in_r²SCAN": {"core_energy_eV_per_ang": 1.863, "elastic_energy_eV_per_ang": 0.62, "prefactor_K_eV_per_ang": 0.785, "fault_energy_mJ_per_m2": -1, "excess_volume_ang3_per_ang": 1.5, "crystal": {"lattice_ang": {"a": 3.078, "c": 10.077}, "stiffness_GPa": {"C11": 525, "C12": 109, "C13": 51, "C33": 573, "C44": 172}}}, "forms": {"energy_over_r²SCAN's_lowest_form_eV_per_ang": {"Si core: a bonding that a classical potential proposed, split or spread over 6 Å; C core: a bonding that a classical potential proposed": {"r²SCAN": 0.0, "HSE06": 0.0, "dielectric-dependent r²SCAN hybrid": 0.0}, "Si core: 5/7 ring, with every atom fourfold; C core: another bonding, which relaxed from the start '5/7 ring, with every atom fourfold' (rings as seen along the line)": {"r²SCAN": 0.375, "HSE06": 0.421, "dielectric-dependent r²SCAN hybrid": 0.407}}, "agreement": "No method puts another form more than 0.005 eV/Å below r²SCAN's lowest.", "caution": "Some of these results are doubtful; see the notes after them.", "notes_on_the_results": {"caution": ["The forms' two cores ended from 16 to 20 Å apart along x. The elastic term makes up for that only roughly: one 60° core of Si differed by 0.06 eV/Å (18%) between 17 and 21 Å."]}}, "Kohn_Sham_levels": {"about": "In eV above the perfect crystal's valence edge, as the potential at the atoms farthest from the cores places it, and at the mesh's k-points. Each lowest_empty_level includes any fall that r²SCAN finds on a mesh with 3×3 points across the line, which catches valleys away from Γ. They include the shifts from the array's strain and its fault. Where has_gap is false, bands overlap or are partly filled. bands has up to four filled and four empty ones that reach into the gap (in a magnetic cell each is one spin's), each as its lowest and highest level, its filling, and at its end nearest mid-gap its shares within 2.3 bonds of the Si core and the C core (where an even spread gives 0.10).", "r²SCAN": {"crystal's_gap": 2.61, "highest_filled_level": 0.57, "lowest_empty_level": 1.74, "has_gap": true}, "HSE06": {"crystal's_gap": 3.14, "highest_filled_level": 0.56, "lowest_empty_level": 2.27, "has_gap": true, "bands": [[-0.12, 0.12, 1.0, 0.11, 0.09], [-0.12, 0.19, 1.0, 0.17, 0.26], [0.09, 0.34, 1.0, 0.64, 0.01], [0.09, 0.56, 1.0, 0.0, 0.89], [2.28, 3.79, 0.0, 0.73, 0.0], [2.73, 3.79, 0.0, 0.08, 0.09], [2.76, 4.01, 0.0, 0.13, 0.12], [2.86, 4.01, 0.0, 0.15, 0.09]]}, "dielectric-dependent r²SCAN hybrid": {"crystal's_gap": 3.51, "highest_filled_level": 0.59, "lowest_empty_level": 2.59, "has_gap": true}}, "structure_in_r²SCAN": {"about": "z is along the line, and y normal to (0001). The atoms nearest to a core are given as element, x, y and z in Å from its middle, and Löwdin charge in e (less the cell's mean). Atoms count as bonded within 1.2 times the crystal's bond, and like ones that share no unlike neighbour within 1.22 times their covalent radii's sum and 1.4 bonds (1.5 if both lack a neighbour). A core is named after the element of most of its oddly bonded atoms.", "cell_ang": [[15.95, -19.0, 0.01], [16.02, 19.0, 0.1], [0.0, 0.0, 6.16]], "Si core": {"period_ang": 3.08, "in_6.16_ang_of_line": {"rings_of_3_4_5_or_7_atoms": {"5": 6, "7": 10}, "atoms_without_their_four_usual_neighbours": {"Si bonded to 3 C and 1 Si": 8}}, "shortest_and_longest_bonds_ang": {"Si–C": [1.82, 2.07], "Si–Si": [2.26, 2.51]}, "least_and_greatest_bond_angle_deg": [85, 136], "least_and_greatest_Voronoi_volume_percent_over_the_crystal's": [-6.8, 19.3], "electron's_potential_energy_around_it_over_the_far_atoms'_eV": -0.01, "atoms": ["C -0.03 0.77 1.23 -1.00", "C -0.03 0.77 4.31 -1.00", "Si -1.05 -0.79 4.51 0.78", "Si -1.05 -0.79 1.43 0.78", "Si -0.80 1.59 5.80 0.79", "Si -0.81 1.59 2.72 0.79", "Si 1.90 0.84 1.37 0.98", "Si 1.90 0.84 4.44 0.98", "C -2.13 -1.11 6.08 -1.04", "C -2.13 -1.11 3.00 -1.04", "Si 0.21 -2.67 1.48 0.73", "Si 0.21 -2.67 4.56 0.73", "C 2.77 0.04 2.93 -0.96", "C 2.77 0.04 6.01 -0.96", "C 1.21 -3.03 3.02 -1.01", "C 1.21 -3.03 6.09 -1.01", "C -0.59 3.40 6.06 -1.05", "C -0.59 3.40 2.98 -1.05", "Si 2.87 -2.02 2.99 0.99", "Si 2.87 -2.02 6.07 0.99", "C 2.08 2.83 1.45 -1.01", "C 2.08 2.83 4.53 -1.01"]}, "C core": {"period_ang": 3.08, "in_6.16_ang_of_line": {"rings_of_3_4_5_or_7_atoms": {"5": 4, "7": 6}, "atoms_without_their_four_usual_neighbours": {"C bonded to 1 C and 3 Si": 4, "C bonded to 2 C and 2 Si": 2}}, "shortest_and_longest_bonds_ang": {"Si–C": [1.79, 2.08], "C–C": [1.64, 1.66]}, "least_and_greatest_bond_angle_deg": [91, 130], "least_and_greatest_Voronoi_volume_percent_over_the_crystal's": [-14.0, 12.5], "electron's_potential_energy_around_it_over_the_far_atoms'_eV": -0.02, "atoms": ["C -0.09 -0.22 5.12 -0.47", "C -0.09 -0.22 2.05 -0.47", "Si 0.37 0.87 3.48 1.02", "Si 0.37 0.87 0.40 1.02", "C -1.57 -0.71 2.61 -0.72", "C -1.57 -0.71 5.69 -0.72", "C 1.10 -1.33 1.81 -0.81", "C 1.10 -1.33 4.88 -0.81", "C 2.19 0.77 3.37 -1.12", "C 2.19 0.77 0.30 -1.12", "Si 2.13 -1.02 0.24 1.09", "Si 2.13 -1.02 3.32 1.09", "Si -2.50 0.08 4.30 0.95", "Si -2.50 0.08 1.22 0.95", "C 0.14 2.71 3.20 -1.04", "C 0.14 2.71 0.12 -1.04", "Si -1.67 -2.66 2.90 1.02", "Si -1.67 -2.66 5.98 1.02", "Si -0.81 3.16 1.63 1.04", "Si -0.81 3.16 4.71 1.04", "Si 2.98 1.36 4.89 1.12", "Si 2.98 1.36 1.81 1.12", "C -2.50 2.14 4.56 -0.98", "C -2.50 2.14 1.48 -0.98", "Si 0.97 -3.16 1.61 1.05", "Si 0.97 -3.16 4.69 1.05", "C -0.85 -3.46 4.48 -1.03", "C -0.85 -3.46 1.41 -1.03"]}}, "notes_on_the_results": {"doubts": ["A core is split or spread over 6 Å, so its parts lie nearer to the other dislocation than its middle does, and its energy depends on this cell more than a compact one's."]}, "run_times": ["r²SCAN relaxations of a clean dipole's atoms and cell, in the DFT code, 5 runs (356 to 360 atoms): 1,002 to 3,197 s each on 8 vCPUs (AMD EPYC).", "r²SCAN band edges of a clean dipole, in the DFT code, 2 runs (360 atoms): 26 to 39 s each on 16 vCPUs (AMD EPYC).", "r²SCAN band edges of a clean dipole, in the DFT code (360 atoms): 18 s on one H200.", "r²SCAN single point of a clean dipole, with a search for lower electronic states, in the DFT code (360 atoms): 167 s on 16 vCPUs (AMD EPYC).", "HSE06 single point of a clean dipole, with a search for lower electronic states, in the DFT code (360 atoms): 29 s on one H100.", "dielectric-dependent r²SCAN hybrid single point of a clean dipole, with a search for lower electronic states, in the DFT code (360 atoms): 39 s on one H200.", "r²SCAN relaxations of the stacking fault alone, in the DFT code (14 atoms): 22 s on 8 vCPUs (AMD EPYC).", "a search for other forms of the cores, with the learned potential PET-MAD, 2 runs (360 atoms): 648 to 660 s each on 16 vCPUs (AMD EPYC).", "r²SCAN single point of the perfect supercell, with a search for lower electronic states, in the DFT code (384 atoms): 167 s on 16 vCPUs (AMD EPYC).", "HSE06 single point of the perfect supercell, with a search for lower electronic states, in the DFT code (384 atoms): 24 s on one H200.", "dielectric-dependent r²SCAN hybrid single point of the perfect supercell, with a search for lower electronic states, in the DFT code (384 atoms): 32 s on one H200."]}